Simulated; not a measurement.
{"film": "amorphous In–Zn oxide (In:Zn = 2:1)", "defect": "an added H₂ molecule", "series": "H₂ molecules in amorphous In–Zn oxide (In:Zn = 2:1), from site to site", "method": "Plane-wave PAW DFT in our DFT code, at the one k-point (¼, ¼, ¼) and at the film's own fixed lattice. r²SCAN found the structures, with the middle of a smooth cutoff at 330 eV in the searches and then at 540 eV. HSE06, DD-PBE0 and HISS are single points at those structures, at 510 eV. DD-PBE0 has 1/ε∞ = 0.246 of exact exchange, by the film's calculated ε∞, and HISS is a double range-separated hybrid. An even number of electrons was relaxed without spin, and then tested for a lower magnetic state in r²SCAN, but in the hybrids only at saddles with a narrow gap. \"HSE06, relaxed\" is no single point, but has each structure converged again in HSE06. At each charge DFT relaxed starting structures about the site, and for a full shell that stayed there a learned potential proposed more. The lowest form at the site was taken, which needn't be the lowest in the cell. Where hops were searched, it then settled, step by step, into any lower minimum that it reaches with its electrons kept, either over less than 0.2 eV or, if that minimum is no hop away, by a way no higher than its lowest hop. Values are for the settled form unless they say otherwise. Only intact H₂ was searched, and a split pair may lie lower. Its turning is treated as a harmonic vibration, which is crude in a wide void. A hop moves an O or H by over 1.5 Å to another site, or changes what an H is bonded to. It keeps any trapped electrons at every minimum and saddle on its way, and in r²SCAN has a barrier back of at least 0.15 eV. Its barrier is r²SCAN's highest saddle over the start, with no zero-point energy or correction for images. Where it has several, those within 0.1 eV of that one were tested too, and some lower ones, as where its prefactor is large. Its rate adds the waiting time over any of them that lengthens the wait by a quarter or more in some method. An untested one may still be the slowest. A rate is along that one way, and counts no time in any minimum but the start. A hop's end may fall further. A single hop may be undone, so these aren't the activation energies of diffusion. Climbing-image nudged elastic bands (NEBs) ran towards the likeliest neighbouring minima. A saddle was sought at each hump, and any that converged was relaxed down both sides, until saddles, or NEBs with no hump, joined the two ends, or a few rounds had run. The lowest hops found are given, with each sort of end in turn. Rates are from harmonic transition-state theory with quantum modes and no thermal expansion, times Skodje and Truhlar's tunnelling factor for a parabolic barrier. A prefactor is one saddle's rate divided by exp(−barrier/kT), so it includes the zero-point energy, which the barrier leaves out. Every method's rate has r²SCAN's prefactor, in which any other mode within 15 cm⁻¹ of zero counts as 15. The modes are the whole cell's, at the lower cutoff. Structures and charges are r²SCAN's. In, Ga and Zn count as bonded to O within 2.65, 2.35 and 2.5 Å, and to H within 2.45, 2.2 and 2.25. A bond to O is broken or made if it passes that by 0.15 Å on both sides. Coordinates are in Å from the O, the vacant site, the H or the middle of two H.", "film's_making": "The film is modelled by 8 cubic, periodic and stoichiometric cells of 168 atoms, with no surface and no hydrogen of their own. A learned potential cooled each from a melt, at 30 K/ps from 1,900 to 700 K, at no pressure. Most compositions were cooled more slowly, but those like this one then tend to crystallise. r²SCAN relaxed the cells to zero pressure, though a cube keeps a shear stress of about 1 GPa, and aged them: it put a vacancy (neutral, and +2) or a proton at each O, or a hydride beside each metal atom, relaxed, undid that and relaxed again, and kept any form that was over 0.04 eV lower with no O–O or metal–metal bond. A wider search can still find lower ones. A sputtered or ALD film isn't made so, and its structure may differ.", "known_errors": "At 34 sites r²SCAN's search was repeated with twice the effort and another seed. Of their 50 lowest barriers, 37 stayed within 0.05 eV. The rest moved by a median of 24%, and three several-fold, mostly as the defect began in another form. At the full cutoff and with opposite finite differences, 12 hops' r²SCAN prefactors moved by 0.08 of a decade (root mean square; 20%), but the harmonic approximation itself wasn't tested. Converged again in cells eight times as large, in r²SCAN at the lower cutoff, 61 barriers moved by 0.10 eV (root mean square; 12% of their mean), and most where the defect rearranges the film widely. Nine more had saddles whose filled level lay over r²SCAN's conduction edge or within 0.3 eV of it, and at least four of those ionised. Even with their electrons kept at the defect, the nine fell by 25% on average (17% in HSE06 at those structures), and two by over 75%. At the same structures, 31 r²SCAN barriers differed in VASP by 0.05 eV (root mean square; 6%). Against the RPA at the same structures, 36 barriers of defects with H were on average 12% lower in r²SCAN, and 7 to 8% in HSE06 and DD-PBE0, while HISS's scattered by 12%. For 24 of bare vacancies, the root mean square difference was 5% in HSE06 and DD-PBE0, 10% in r²SCAN and 14% in HISS.", "lab_check": "We found no measured barrier or rate that is known to be this defect's, so these values are unchecked. Models of films' anneals and transistors' drift that were built on like calculations have missed their tests against measurements.", "cell": {"atoms": "In48 Zn24 O96", "side_Å": 13.03, "film's_density_g/cm³": 6.48}, "site": "cell 3, site 95, an O that was chosen beside its cell's widest void", "charges": [{"charge": "0", "start": {"hydrogen_is": "one H on metal and a hydroxyl", "hydrogen": [{"nearest_O_Å": 0.992, "next_O_Å": 1.74, "between_those_O_Å": 2.66, "nearest_O's_metals": "In at 2.14 Å (5 O), In at 2.24 Å (6 O)", "other_H_Å": 3.409, "Bader_charge_e": 0.6}, {"nearest_O_Å": 2.643, "its_metals": "Zn at 1.64 Å (3 O), Zn at 1.75 Å (3 O)", "other_H_Å": 3.409, "Bader_charge_e": -0.42}]}, "search": "99 relaxations at neighbouring places, 69 NEBs and 91 saddles", "ionising": "It can give electrons to the conduction band, as it becomes two hydroxyls. In r²SCAN the lowest such way found has its top 1.32 eV over the start. That is only an upper bound, and has no rate, since the band lies well over its true edge at this k-point.", "hops": [{"hop": "the proton moves to another O", "saddles_on_the_way": 1, "places_move,_whichever_atoms_take_them,_by_Å": {"the hydroxyl's O": 2.64, "the proton": 1.03, "the hydride": 0.1}, "film's_change": {"furthest_move": "In by 0.77 Å", "move_over_0.5_Å": "1 In and 1 Zn", "bonds_broken": "1 In–O and 1 Zn–O", "bonds_made": "1 In–O and 1 Zn–O"}, "saddle": {"its_unstable_mode_moves_most": "H", "hydrogen": [{"nearest_O_Å": 1.191, "next_O_Å": 1.27, "between_those_O_Å": 2.4, "nearest_O's_metals": "Zn at 2.17 Å (4 O), In at 2.20 Å (5 O), In at 2.30 Å (6 O), In at 2.60 Å (5 O)", "other_H_Å": 3.704, "Bader_charge_e": 0.6}, {"nearest_O_Å": 2.715, "its_metals": "Zn at 1.65 Å (3 O), Zn at 1.76 Å (3 O)", "other_H_Å": 3.704, "Bader_charge_e": -0.42}], "atoms_within_3.5_Å_of_the_moving_H_xyz": "H 0.00 0.00 0.00; O -0.78 -0.60 0.66; O 1.04 0.71 -0.17; In 0.47 0.62 2.14; Zn 0.68 -2.15 1.05; O 1.57 -2.24 -0.61; In 2.40 -0.52 -1.47; In 0.65 2.63 -1.03; O -0.51 1.66 -2.50; O -1.02 2.06 2.02; O 1.56 -1.11 2.42; In -2.29 0.66 -2.08; In -2.30 -2.19 0.65; In -2.66 0.91 1.62; O -3.04 1.51 -0.32; O -3.04 -1.26 -1.16", "imaginary_wavenumber_cm⁻¹": 975}, "end": {"hydrogen_is": "one H on metal and a hydroxyl", "hydrogen": [{"nearest_O_Å": 0.973, "next_O_Å": 2.08, "between_those_O_Å": 2.72, "nearest_O's_metals": "Zn at 2.20 Å (4 O), In at 2.21 Å (5 O), In at 2.32 Å (5 O)", "other_H_Å": 4.331, "Bader_charge_e": 0.58}, {"nearest_O_Å": 2.652, "its_metals": "Zn at 1.65 Å (3 O), Zn at 1.77 Å (3 O)", "other_H_Å": 4.331, "Bader_charge_e": -0.43}]}, "end_over_the_start_eV": {"r²SCAN": 0.05, "HSE06": 0.06, "DD-PBE0": 0.06, "HISS": 0.04, "HSE06, relaxed": 0.07}, "barrier_eV": {"r²SCAN": 0.29, "HSE06": 0.37, "DD-PBE0": 0.37, "HISS": 0.48, "HSE06, relaxed": 0.38}, "barrier's_range_across_methods": {"eV": 0.18, "percent_of_their_mean": 49}, "zero-point_change_eV": -0.15, "rates": {"100 °C": {"prefactor_THz": 3400.0, "log10_of_the_rate_per_second": {"r²SCAN": 11.5, "HSE06": 10.6, "DD-PBE0": 10.6, "HISS": 9.1, "HSE06, relaxed": 10.4}, "range_in_decades": 2.5, "H's_rate_over_D's": 4.5}, "250 °C": {"prefactor_THz": 910.0, "log10_of_the_rate_per_second": {"r²SCAN": 12.1, "HSE06": 11.4, "DD-PBE0": 11.4, "HISS": 10.3, "HSE06, relaxed": 11.3}, "range_in_decades": 1.8, "H's_rate_over_D's": 2.9}, "400 °C": {"prefactor_THz": 470.0, "log10_of_the_rate_per_second": {"r²SCAN": 12.5, "HSE06": 11.9, "DD-PBE0": 11.9, "HISS": 11.1, "HSE06, relaxed": 11.8}, "range_in_decades": 1.4, "H's_rate_over_D's": 2.3}}}, {"hop": "the proton moves to another O", "saddles_on_the_way": 2, "places_move,_whichever_atoms_take_them,_by_Å": {"the hydroxyl's O": 2.49, "the proton": 1.34, "the hydride": 0.2}, "film's_change": {"furthest_move": "Zn by 0.94 Å", "move_over_0.5_Å": "2 Zn, 1 In and 2 O", "bonds_broken": "1 In–O and 2 Zn–O", "bonds_made": "1 In–O and 4 Zn–O"}, "saddle": {"its_unstable_mode_moves_most": "H", "hydrogen": [{"nearest_O_Å": 1.156, "next_O_Å": 1.32, "between_those_O_Å": 2.37, "nearest_O's_metals": "In at 2.18 Å (5 O), In at 2.18 Å (5 O), In at 2.23 Å (6 O)", "other_H_Å": 3.885, "Bader_charge_e": 0.6}, {"nearest_O_Å": 2.729, "its_metals": "Zn at 1.67 Å (3 O), Zn at 1.76 Å (3 O)", "other_H_Å": 3.885, "Bader_charge_e": -0.44}], "atoms_within_3.5_Å_of_the_moving_H_xyz": "H 0.00 0.00 0.00; O 0.92 0.14 0.69; O -0.78 0.53 -0.93; In 0.39 2.11 -0.09; O -1.30 -1.24 1.82; In 2.24 -1.16 -0.54; In 0.19 0.06 2.74; In -2.75 -0.03 -0.93; O 1.15 -1.23 -2.49; O 1.22 -2.82 0.31; Zn 0.24 -2.70 1.91; O 2.92 0.62 -1.50", "imaginary_wavenumber_cm⁻¹": 843}, "end": {"hydrogen_is": "one H on metal and a hydroxyl", "hydrogen": [{"nearest_O_Å": 0.977, "next_O_Å": 1.97, "between_those_O_Å": 2.66, "nearest_O's_metals": "In at 2.11 Å (5 O), In at 2.26 Å (5 O)", "other_H_Å": 4.568, "Bader_charge_e": 0.59}, {"nearest_O_Å": 2.606, "its_metals": "Zn at 1.66 Å (3 O), Zn at 1.75 Å (3 O)", "other_H_Å": 4.568, "Bader_charge_e": -0.43}]}, "end_over_the_start_eV": {"r²SCAN": -0.16, "HSE06": -0.19, "DD-PBE0": -0.18, "HISS": -0.24, "HSE06, relaxed": -0.17}, "barrier_eV": {"r²SCAN": 0.34, "HSE06": 0.34, "DD-PBE0": 0.35, "HISS": 0.37, "HSE06, relaxed": 0.35}, "barrier's_range_across_methods": {"eV": 0.03, "percent_of_their_mean": 8}, "zero-point_change_eV": -0.11, "other_saddles_that_slow_it": [{"over_r²SCAN's_highest_eV": {"r²SCAN": -0.15, "HSE06": -0.11, "DD-PBE0": -0.11, "HISS": -0.08}, "imaginary_wavenumber_cm⁻¹": 73, "zero-point_change_eV": -0.02, "prefactor_THz": {"100 °C": 22.0, "250 °C": 22.0, "400 °C": 21.0}}], "rates": {"100 °C": {"prefactor_THz": 170.0, "log10_of_the_rate_per_second": {"r²SCAN": 9.6, "HSE06": 9.5, "DD-PBE0": 9.5, "HISS": 9.1, "HSE06, relaxed": 9.4}, "range_in_decades": 0.5, "H's_rate_over_D's": 3.8}, "250 °C": {"prefactor_THz": 56.0, "log10_of_the_rate_per_second": {"r²SCAN": 10.4, "HSE06": 10.4, "DD-PBE0": 10.3, "HISS": 10.1, "HSE06, relaxed": 10.3}, "range_in_decades": 0.4, "H's_rate_over_D's": 2.6}, "400 °C": {"prefactor_THz": 32.0, "log10_of_the_rate_per_second": {"r²SCAN": 10.9, "HSE06": 10.9, "DD-PBE0": 10.8, "HISS": 10.6, "HSE06, relaxed": 10.8}, "range_in_decades": 0.3, "H's_rate_over_D's": 2.1}}, "notes": ["Its rates, and H's over D's (in r²SCAN), count the other saddle given too, while the barrier and the prefactor beside them are those of r²SCAN's highest alone. A height over it is from single points at both saddles, as the search left them, with spin tested only at a narrow gap. Relaxed HSE06 takes HSE06's."]}, {"hop": "from one H on metal and a hydroxyl to H₂", "saddles_on_the_way": 2, "H_moves_Å": [3.34, 0.5], "film's_change": {"furthest_move": "Zn by 1.02 Å", "move_over_0.5_Å": "4 Zn, 1 In and 1 O", "bonds_broken": "1 In–O and 2 Zn–O", "bonds_made": "1 In–O and 4 Zn–O"}, "saddle": {"its_unstable_mode_moves_most": "H", "hydrogen": [{"nearest_O_Å": 1.479, "other_H_Å": 0.855, "Bader_charge_e": 0.31}, {"nearest_O_Å": 2.318, "its_metals": "Zn at 1.80 Å (3 O)", "other_H_Å": 0.855, "Bader_charge_e": -0.33}], "atoms_within_3.5_Å_of_the_moving_H_xyz": "H 0.00 0.00 0.00; H 0.67 0.03 0.53; O -1.26 -0.32 -0.70; Zn 2.07 1.16 0.52; In -2.34 -0.62 1.11; In -0.39 -1.81 -2.08; O 1.77 -1.77 -1.37; O -0.97 2.66 -0.32; O -1.35 0.67 2.47; In -2.12 1.41 -1.60; Zn 0.26 -1.89 2.39; O 0.37 -0.06 -3.04; In -0.65 2.45 1.73; O 2.52 1.59 -1.29; O 1.52 2.09 2.14; O -1.50 -2.40 1.80; Zn 2.87 -1.91 0.29", "imaginary_wavenumber_cm⁻¹": 312}, "end": {"hydrogen_is": "H₂", "hydrogen": [{"nearest_O_Å": 2.215, "other_H_Å": 0.755, "Bader_charge_e": 0.05}, {"nearest_O_Å": 2.521, "other_H_Å": 0.755, "Bader_charge_e": -0.07}]}, "end_over_the_start_eV": {"r²SCAN": 0.42, "HSE06": 0.52, "DD-PBE0": 0.52, "HISS": 0.52, "HSE06, relaxed": 0.54}, "barrier_eV": {"r²SCAN": 0.59, "HSE06": 0.72, "DD-PBE0": 0.73, "HISS": 0.8, "HSE06, relaxed": 0.74}, "barrier's_range_across_methods": {"eV": 0.21, "percent_of_their_mean": 29}, "zero-point_change_eV": -0.12, "other_saddles_that_slow_it": [{"over_r²SCAN's_highest_eV": {"r²SCAN": -0.13, "HSE06": -0.32, "DD-PBE0": -0.32, "HISS": -0.5}, "imaginary_wavenumber_cm⁻¹": 418, "zero-point_change_eV": 0.0, "prefactor_THz": {"100 °C": 5.5, "250 °C": 6.2, "400 °C": 6.7}}], "rates": {"100 °C": {"prefactor_THz": 130.0, "log10_of_the_rate_per_second": {"r²SCAN": 5.9, "HSE06": 4.3, "DD-PBE0": 4.3, "HISS": 3.3, "HSE06, relaxed": 4.1}, "range_in_decades": 2.7, "H's_rate_over_D's": 2.2}, "250 °C": {"prefactor_THz": 57.0, "log10_of_the_rate_per_second": {"r²SCAN": 7.9, "HSE06": 6.8, "DD-PBE0": 6.8, "HISS": 6.0, "HSE06, relaxed": 6.6}, "range_in_decades": 1.8, "H's_rate_over_D's": 1.7}, "400 °C": {"prefactor_THz": 38.0, "log10_of_the_rate_per_second": {"r²SCAN": 8.9, "HSE06": 8.2, "DD-PBE0": 8.1, "HISS": 7.6, "HSE06, relaxed": 8.0}, "range_in_decades": 1.4, "H's_rate_over_D's": 1.5}}, "notes": ["Its rates, and H's over D's (in r²SCAN), count the other saddle given too, while the barrier and the prefactor beside them are those of r²SCAN's highest alone. A height over it is from single points at both saddles, as the search left them, with spin tested only at a narrow gap. Relaxed HSE06 takes HSE06's."]}]}], "note_on_the_runs": "A run of rough relaxations has up to four, with the time of all and the steps of the longest.", "run_times": ["rough r²SCAN relaxations of a search, in our DFT code, 27 runs (170 atoms): 81 to 419 s each on 8 vCPUs (AMD EPYC).", "rough r²SCAN bands, with their saddles and descents, in our DFT code, 69 runs (170 atoms): 103 to 2,012 s each on 8 vCPUs (AMD EPYC, Intel Xeon).", "r²SCAN saddle search and single point, in our DFT code, 4 runs (170 atoms): 253 to 498 s each on 8 vCPUs (AMD EPYC).", "single points in HSE06, DD-PBE0, HISS, with the search for lower states, in our DFT code, 6 runs (170 atoms): 36 to 53 s each on one H200.", "HSE06 saddle search and single point, in our DFT code, 3 runs (170 atoms): 30 to 31 s each on one H200.", "r²SCAN relaxation and single point, in our DFT code, 3 runs (170 atoms): 182 to 270 s each on 8 vCPUs (AMD EPYC).", "HSE06 relaxation and single point, in our DFT code, 3 runs (170 atoms): 22 to 24 s each on one H200.", "the whole cell's rough r²SCAN force constants, by finite differences, in our DFT code, 4 runs (170 atoms): 179 to 224 s each on one H200.", "the whole cell's rough r²SCAN force constants, by finite differences, in our DFT code, 2 runs (170 atoms): 195 s each on one H100.", "single points in r²SCAN, HSE06, DD-PBE0, HISS, with the search for lower states, in our DFT code, 4 runs (170 atoms): 45 to 57 s each on one H100."]}